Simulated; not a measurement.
{"reaction": "TaBr5 + Si2Cl6 → Ta(SiCl3)Br4 + SiBrCl3", "what": "Silylation in the gas: Br on Ta changes places with SiCl3 on the Si of Si2Cl6.", "about": "One reaction of two uncharged molecules in the gas. The first is a precursor for atomic layer or chemical vapour deposition, a fragment of one or the product of its earlier exchanges, and the other a co-reactant, etchant, by-product or radical that it may meet. Such reactions run where doses overlap, and are only analogues of those on a surface. The reaction was listed by rule, so the same pair may react faster in another way, and its molecules may never have been made. Each is taken as a monomer, though some, such as BH3 and many of Al's, dimerise. Formulas show which atoms are joined, and no multiple bonds.", "method": {"program": "PySCF 2.15.1, in Gaussian basis sets with density fitting. Elements beyond Kr have scalar-relativistic core potentials, and lighter ones no relativity.", "search": "The learned potential OrbMol-v2 searched each molecule's shapes, conformers and spins. It sought the path from random guesses with the bonds half made, and by drawing the free molecules together, and followed each saddle down on both sides. Isomers of one complex are taken to interconvert freely.", "structures": "The lowest few forms of each molecule and the lowest path's saddles were relaxed in ωB97X-D3(BJ), in def2-TZVP with def2-SVP on C and H. So were that path's intermediates, and the reactants' complex and the deepest one where the potential binds them by over 34 kJ/mol, in one whole spin. That functional also gave the harmonic vibrations (by finite differences), the dipoles, the Mayer bond orders and the Hirshfeld charges, whose free atoms are spherical, spin-restricted Hartree–Fock ones.", "energies": "Single points on those structures in def2-TZVPD, with no counterpoise correction. ωB97M-V is the main method, and each molecule has the spin that is lowest in it. Open shells are unrestricted, and so is a singlet saddle, pair's complex or molecule with a partly filled d shell, where ωB97X-D3(BJ) finds that lower. Those states were tested for stability only in that functional, from which the others start. The d⁰ molecules of Cr, Ru and Os were tested too, unless a doubt says otherwise, but are taken as open shells only where all four functionals prefer that by 8 kJ/mol or more, since exact exchange favours it. Other singlet molecules are restricted and untested. r²SCAN has no exact exchange, and usually puts barriers too low. Spin–orbit coupling is left out, but for the levels of free O, OH and halogen atoms, which are from separate first-order PBE0 runs in our DFT code.", "thermal_terms": "Ideal gases at 1 bar, of rigid rotors with unscaled harmonic vibrations, each in one conformer. The entropy of modes under about 100 cm⁻¹ is damped by Grimme's formula. All the methods share these terms.", "rates": "Transition-state theory from the free reactants over each saddle, with Eckart's tunnelling. That is in series with their meeting, as hard spheres 5 Å across, and with the products' parting, by detailed balance with such a meeting (or for a single product, with its falling apart at kT/h). They're forward rates, in the limit of high pressure, with any complex in a steady state. An error of 10 kJ/mol changes one eightfold at 300 °C. The shared entropies' error can be tenfold too, and isn't in the spread."}, "known_errors": ["Against measurements on small molecules, ωB97M-V missed three of our five marks. Its reaction enthalpies are off by 7 kJ/mol on average (8%) in 27 cases with no transition metal, which passed, and by 20 (24%) in 14 with one, which missed. Its 16 rates of abstraction are off threefold on average, which passed. Its 12 other rates are off twentyfold, and their changes between like cases by 106%, which missed. The worst are its only two of transition metals: Ti(NMe2)4 with NH3 is ten million times too slow, for no known reason, and Fe(CO)4 with H2, which changes spin, 20,000 times too fast. Its 20 activation energies are off by 7 kJ/mol (42%), which missed. In that order CCSD(T), which lacks that Ti case, is off by 6%, 16%, elevenfold, eightfold and 21%. Four more cases have no calculated rate. Nearly all the rates are of silanes and germanes, and none is of Mo, W, Ru, Rh or Ir, nor of an exchange between centres, a silylation, an addition to an oxo or a transfer of O.", "In 47 random cases with a rate, most of them small, a separate search from other random starts gave one over ten times higher in 1 (2%), by 300,000 times, and over ten times lower in 2.", "DFT refines only the potential's lowest saddle for a stage, unless that fails. "], "molecules": {"TaBr5": {"spin": "singlet", "reacting_bonds": ["Ta–Br 2.46 Å, order 1.15"], "charges_e": ["Ta +0.48"], "dipole_D": 0.01, "symmetry_number": 6}, "Si2Cl6": {"spin": "singlet", "reacting_bonds": ["Si–Si 2.31 Å, order 0.90"], "charges_e": ["Si +0.24"], "dipole_D": 0.0, "symmetry_number": 6}, "Ta(SiCl3)Br4": {"spin": "singlet", "reacting_bonds": ["Ta–Si 2.57 Å, order 0.86"], "charges_e": ["Ta +0.38"], "dipole_D": 0.7, "symmetry_number": 1}, "SiBrCl3": {"spin": "singlet", "reacting_bonds": ["Si–Br 2.18 Å, order 1.25"], "charges_e": ["Si +0.32"], "dipole_D": 0.09, "symmetry_number": 3}}, "reaction_enthalpy_at_298_K_kJ_mol": {"ωB97M-V": 21.4, "PW6B95-D3(BJ)": 23.7, "PBE0-D3(BJ)": 32.7, "r²SCAN-D4": 40.4, "range": "19.0 kJ/mol, 64% of their mean size", "signs": "agree"}, "of_which_zero_point_kJ_mol": 0.5, "reaction_entropy_at_298_K_J_mol_K": 5.6, "ωB97M-V_reaction_free_energy_at_1_bar_kJ_mol": {"100 °C": 19.0, "200 °C": 17.9, "300 °C": 16.7, "400 °C": 15.5}, "paths": [{"whole_spin": "singlet", "tries": 192, "path": "The lowest found. A lower one may exist.", "stages": [{"saddle_between": "the reactants' complex and the products' complex, by descents in DFT", "imaginary_mode_cm-1": "151i", "enthalpy_over_the_free_reactants_at_298_K_kJ_mol": {"ωB97M-V": 173.4, "PW6B95-D3(BJ)": 151.9, "PBE0-D3(BJ)": 165.6, "r²SCAN-D4": 184.4, "range": "32.5 kJ/mol, 19% of their mean size", "signs": "agree"}, "of_which_zero_point_kJ_mol": 1.3, "entropy_at_298_K_J_mol_K": -201.4, "parting": ["Ta–Br 2.80 Å, order 0.44", "Si–Si 2.73 Å, order 0.49"], "forming": ["Ta–Si 3.28 Å, order 0.21", "Si–Br 2.28 Å, order 0.96"], "other_bonds_between_the_two": ["Ta–Cl 2.57 Å, order 0.52"], "charge_on_the_first_reactants_atoms_e": 0.18, "structure_Å": "Ta 0.00 0.00 0.00; Br -0.01 2.41 -0.08; Br 0.21 -2.73 -0.58; Br -2.38 -0.45 -0.18; Br 2.25 -0.38 0.82; Br 0.51 -0.02 -2.37; Cl -0.85 -5.60 0.02; Si -0.78 -3.84 1.14; Cl 0.24 -4.58 2.74; Cl -2.77 -3.50 1.37; Si -0.38 -1.69 2.78; Cl -1.87 -1.89 4.18; Cl 1.35 -1.66 3.90; Cl -0.56 0.49 2.46"}], "lowest_complexes_found": [{"what": "the products' complex", "enthalpy_over_the_free_reactants_at_298_K_kJ_mol": {"ωB97M-V": 0.0, "PW6B95-D3(BJ)": -5.0, "PBE0-D3(BJ)": 10.2, "r²SCAN-D4": 26.7, "range": "31.7 kJ/mol, 303% of their mean size", "signs": "differ"}, "entropy_at_298_K_J_mol_K": -162.9, "parting": ["Ta–Br 4.32 Å, order 0.03", "Si–Si 4.33 Å, order 0.00"], "forming": ["Ta–Si 2.57 Å, order 0.87", "Si–Br 2.18 Å, order 1.22"], "other_bonds_between_the_two": ["Ta–Cl 2.82 Å, order 0.34"], "charge_on_the_first_reactants_atoms_e": -0.02}]}], "rates": {"°C": [100, 200, 300, 400], "log10_rate_constant_cm3_per_molecule_and_s": {"ωB97M-V": [-41.3, -36.0, -32.5, -30.0], "PW6B95-D3(BJ)": [-38.3, -33.6, -30.5, -28.4], "PBE0-D3(BJ)": [-40.2, -35.1, -31.8, -29.4], "r²SCAN-D4": [-42.8, -37.2, -33.5, -30.9], "range": [4.5, 3.6, 3.0, 2.5]}, "ωB97M-V_log10_chance_per_collision": [-31.5, -26.2, -22.8, -20.4], "ωB97M-V_limited_at_300_°C_by": "a saddle", "ωB97M-V_tunnelling_factor_at_the_highest_saddle": [1.0, 1.0, 1.0, 1.0]}, "notes_on_the_results": {"doubts": ["In the product an atom bridges the metal and a Si (Si–Cl 2.11 Å, order 0.98), which its formula doesn't show."]}, "run_times": ["search over shapes, conformers and spins, with the learned potential OrbMol-v2, 4 runs (5 to 9 atoms): 14 to 31 s each on 4 vCPUs (AMD EPYC).", "ωB97X-D3(BJ) relaxations and vibrations, and single points in four functionals, in PySCF, 3 runs (5 to 8 atoms): 165 to 1,615 s each on 8 vCPUs (AMD EPYC).", "ωB97X-D3(BJ) relaxations and vibrations, and single points in four functionals, in PySCF (9 atoms): 3,449 s on 16 vCPUs (Intel Xeon).", "search for a reaction's path, with the learned potential OrbMol-v2, 2 runs (14 atoms): 358 to 653 s each on 16 vCPUs (AMD EPYC).", "ωB97X-D3(BJ) saddle search and vibrations, and single points in four functionals, in PySCF (14 atoms): 24,118 s on 32 vCPUs (AMD EPYC).", "ωB97X-D3(BJ) relaxation of a complex, its vibrations, and single points in four functionals, in PySCF (14 atoms): 11,050 s on 32 vCPUs (Intel Xeon)."]}